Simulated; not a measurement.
{"material": "I-4 Ni₃P(100) on Fm-3m ScN(100)", "family": "metals on semiconductors and insulators", "design": {"substrate": "ScN", "film": "Ni3P", "fit": 1}, "method": "One abrupt interface between two stoichiometric slabs in vacuum, at 0 K, with the film strained to the substrate. Indices are on the axes of each space group's standard setting. Each crystal was relaxed beforehand in r²SCAN+rVV10 in VASP. The learned potential PET-MAD ranked its faces and endings, and with D3 chose the arrangement, and but for magnetic metals and some other magnets set the film's thinning and inner displacements and each slab's far face, which DFT holds as they are. r²SCAN+rVV10 in our DFT code (PAW, 480 eV, dipole correction) relaxed up to 6 Å on each side of the interface, and the same atoms of each slab alone, for up to three pairs of endings. The values are those of the pair with the highest work of separation less the cost of its two cuts, which is the potential's less what the bare slabs gain in DFT. Band edges are those of the unstrained bulk crystals in HSE06, plus any spin–orbit shift from r²SCAN in VASP, lined up by the atoms' potentials in each slab's middle, and followed to the interface along any field there.", "check_against_measurements": {"summary": "The barriers were compared with published measurements on 249 pairs, whatever face was measured and with a pair's two barriers related by its measured gap, and were 0.45 eV off for electrons and 0.53 for holes (root mean square), with the largest misses on wide gaps. Their differences between two substrates under one metal beat predicting none, though for electrons only narrowly without the gaps of over 5 eV, but those between two metals on one substrate didn't: they were 0.44 eV off against 0.38, though 70% of those measured at 0.2 eV or more had the right sign. The works were compared with those of 62 pairs, mostly from liquid drops on ceramics or glass and then raised by 28% (the median by which the solid metals' calculated surface energies exceed their liquids' measured surface tensions), and were 0.76 J/m² too high on average, most of all on nitrides, SiC and diamond, and their differences were worse than predicting none (1.04 against 0.54 J/m²). The dipole is unchecked. Where two metals' barriers were calculated to differ by 0.65 eV or more, the measured difference was typically a third of that, so a ranking of metals is the calculation's, and may not hold in real contacts. The 25 electron barriers that were calculated at 0.6 eV or less, with 1.5 eV or more for holes, were 0.5 eV too low on average. About a fifth of the library was added after this comparison: most of its magnets, ordered alloys and semimetals, every crystal of over 24 atoms, and those with Pr, Nd or a noble gas. Eleven electron barriers with those metals, seven of them Cr's, were then 0.77 eV off, or 0.43 without Cr on BN, which was 2.2 eV too low. Three more were stopped unfinished.", "properties": {"electron barrier": {"bar": "missed, with an error in a change of substrate of 0.63 eV, against a bar of 0.40 and 1.31 for predicting no change", "least_change_taken_as_resolved": "0.65 eV"}, "hole barrier": {"bar": "missed, with an error in a change of substrate of 0.80 eV, against a bar of 0.40 and 1.71 for predicting no change", "least_change_taken_as_resolved": "0.8 eV"}}, "failed": {"a barrier's change between two metals on one substrate": "an error of 0.44 eV, against a bar of 0.40 and 0.38 for predicting no change", "work of separation": "an error in a change of 1.04 J/m², against a bar of 0.45 and 0.54 for predicting no change"}}, "known_limit": "Against measurements of liquid metals on crystals with a gap, this method's works of separation did worse than predicting no change. They are those of ideal, clean faces, and can be many times the measured ones, above all on diamond, SiC and nitrides. Our DFT code often warns that a k-mesh, which is shifted off Γ, lacks the crystal's symmetry. For 107 bulk crystals with that warning, the HSE06 gaps were within 0.1 eV of VASP's. Its effect on the slabs is untested.", "warnings": ["Nothing tests how far the two crystals would react in time, or whether this interface could be grown. Other faces, endings or oxygen contents can give very different values."], "caution": "Some of these results are doubtful; see the notes after them.", "substrate": {"formula": "ScN", "space_group": "Fm-3m", "lattice_lengths_A": [4.503, 4.503, 4.503], "face": "(100)", "cells_in_the_ending": 1, "outer_planes_before_relaxing": "ScN, ScN at 2.3 Å", "on_the_relaxed_bare_face": "each element's outermost atom lies at a depth of 0.0 Å for N and 0.0 Å for Sc", "hse06_gap_eV": 0.92, "r2scan_rvv10_gap_without_spin_orbit_coupling_eV": 0.32, "spin_orbit_coupling_included": false, "bare_ionisation_energy_eV": 4.22, "bare_electron_affinity_eV": 3.3}, "film": {"formula": "Ni3P", "space_group": "I-4", "lattice_lengths_A": [8.844, 8.844, 4.317], "face": "(100)", "cells_in_the_ending": 1, "outer_planes_before_relaxing": "NiP, Ni at 0.4 Å, Ni₂ at 0.8 Å, Ni at 1.2 Å", "on_the_relaxed_bare_face": "each element's outermost atom lies at a depth of 0.0 Å for P and 0.0 Å for Ni", "note": "The lattice lengths are the unstrained crystal's, and the bare levels the strained film's.", "bare_work_function_eV": 4.81}, "fit": "1 cell of Ni₃P(100) on 4 of ScN(100), with [001] along [001], in 40.6 Å² and 128 atoms; the film is strained by +4.3% and +1.8% in the plane and −3.5% along its normal", "values": {"electron_barrier_eV": 0.16, "hole_barrier_eV": 0.76, "work_of_separation_J_per_m2": 2.37, "shortest_distance_across_A": 1.91, "interface_dipole_eV": 1.35}, "standard_errors": {"work_of_separation_J_per_m2": 0.01, "electron_barrier_eV": 0.2, "hole_barrier_eV": 0.2, "interface_dipole_eV": 0.2, "shortest_distance_across_A": 0.01}, "definitions": {"electron_barrier_eV": "The substrate's conduction edge less the Fermi level.", "hole_barrier_eV": "The Fermi level less the substrate's valence edge.", "work_of_separation_J_per_m2": "The energy to part the interface into two relaxed slabs, with the film still strained.", "shortest_distance_across_A": "The shortest distance between an atom of the substrate and one of the film.", "interface_dipole_eV": "How far joining raises the film's levels against the substrate's, from where a common vacuum level puts them.", "standard_errors": "Rough allowances for tied endings, a field in a slab, charge in r²SCAN's bands or a semimetal's gap on the k-mesh. They aren't statistical, and leave out the method's own error."}, "search": ["the learned potential PET-MAD, with D3's dispersion, relaxed 30 placings of 3 pairs of endings, and has a work of separation of 2.57 J/m² for this one", "ScN ends, before relaxing and in one cell of its face, in ScN, ScN at 2.3 Å", "Ni₃P ends, before relaxing and in one cell of its face, in NiP, Ni at 0.4 Å, Ni₂ at 0.8 Å, Ni at 1.2 Å"], "other_endings": ["in the same DFT with Ni₃P ending in Ni₂, NiP at 0.7 Å, NiP at 1.3 Å, Ni₂ at 1.9 Å (the cut goes through a plane of Ni₃, and leaves it partly filled, with Ni₂), which ranks 0.08 J/m² behind: electron barrier 0.13 eV, hole barrier 0.79 eV, dipole +1.34 eV and work of separation 2.36 J/m², with a bare work function of 4.77 eV for Ni₃P and Ni–N nearest across (its joined cell's furthest atom, of Ni, moved 0.88 Å; less sure, for charge in r²SCAN's own bands)", "in the same DFT with Ni₃P ending in Ni, NiP at 0.4 Å, Ni at 0.7 Å, NiP at 1.3 Å (the cut goes through a plane of Ni₂, and leaves it partly filled, with Ni), which ranks 0.14 J/m² behind: electron barrier 0.32 eV, hole barrier 0.60 eV, dipole +1.14 eV and work of separation 2.30 J/m², with a bare work function of 4.76 eV for Ni₃P and Ni–N nearest across (its joined cell's furthest atom, of P, moved 0.41 Å)", "another pair of endings ties with the first, in this ranking or in the potential's alone, so its values could have come first"], "bonding": "shortest distance across 1.91 Å (Ni–N, the film's atom first); contacts within 1.17 times their covalent radii and 0.7 Å of both atoms' shortest: Ni–N 9.9 per nm² at 1.91–2.03 Å, P–Sc 4.9 per nm² at 2.67–2.91 Å, Ni–Sc 4.9 per nm² at 2.75–3.21 Å", "structure": {"cell_A": [[3.184, 3.184, 0.0], [-6.369, 6.369, 0.0], [0.0, 0.0, 48.0]], "symbols": "Sc N Sc N Sc N Sc N Sc N Sc N Sc N Sc N Sc N Sc N Sc N Sc N Sc N Sc N Sc N Sc N Sc N Sc N Sc N Sc N Sc N Sc N Sc N Sc N Sc N Sc N Sc N Sc N Sc N Sc N Sc N Sc N Sc N Sc N Sc N Sc N Sc N Sc N Sc N Sc N Ni P Ni Ni Ni Ni P Ni Ni P Ni Ni Ni Ni P Ni Ni P Ni Ni Ni Ni P Ni Ni P Ni Ni Ni Ni P Ni Ni P Ni Ni Ni Ni P Ni Ni P Ni Ni Ni Ni P Ni", "substrate_atoms": 80, "positions_from_the_learned_potential_A": [[-1.59, 4.78, 7.2], [0.0, 6.37, 7.17], [-3.18, 3.18, 9.37], [-1.59, 4.78, 9.36], [-1.59, 4.78, 11.59], [-3.18, 3.18, 11.59], [-3.18, 3.18, 13.85], [-1.59, 4.78, 13.85], [-1.59, 4.78, 16.1], [-3.18, 3.18, 16.1], [-3.18, 3.18, 18.35], [-1.59, 4.78, 18.35], [-1.59, 4.78, 20.6], [-3.18, 3.18, 20.6], [-3.18, 3.18, 22.82], [-1.59, 4.78, 22.82], [-1.58, 4.78, 25.05], [-3.16, 3.18, 25.06], [-3.14, 3.18, 27.26], [-1.57, 4.83, 27.25], [-1.59, 7.96, 7.2], [-3.18, 6.37, 7.17], [-3.18, 6.37, 9.37], [-1.59, 7.96, 9.36], [-4.78, 4.78, 11.59], [-3.18, 6.37, 11.59], [-3.18, 6.37, 13.85], [-4.78, 4.78, 13.85], [-1.59, 7.96, 16.1], [-3.18, 6.37, 16.1], [-3.18, 6.37, 18.35], [-4.78, 4.78, 18.35], [-4.78, 4.78, 20.6], [-3.18, 6.37, 20.6], [-3.18, 6.37, 22.81], [-4.77, 4.78, 22.81], [-4.77, 4.78, 25.01], [-3.18, 6.38, 25.01], [-3.19, 6.39, 27.14], [-4.75, 4.8, 27.13], [-4.78, 7.96, 7.2], [-3.18, 9.55, 7.17], [-6.37, 6.37, 9.37], [1.59, 1.59, 9.36], [-4.78, 7.96, 11.59], [0.0, 0.0, 11.59], [-6.37, 6.37, 13.85], [1.59, 1.59, 13.85], [-4.78, 7.96, 16.1], [-6.37, 6.37, 16.1], [-6.37, 6.37, 18.35], [-4.78, 7.96, 18.35], [-4.78, 7.96, 20.6], [-6.37, 6.37, 20.6], [3.18, 3.19, 22.82], [1.58, 1.6, 22.82], [1.57, 1.6, 25.04], [3.17, 3.18, 25.05], [-3.19, 9.53, 27.26], [1.55, 1.58, 27.21], [1.59, 4.78, 7.2], [0.0, 3.18, 7.17], [0.0, 3.18, 9.37], [1.59, 4.78, 9.36], [-1.59, 1.59, 11.59], [0.0, 3.18, 11.59], [0.0, 3.18, 13.85], [-1.59, 1.59, 13.85], [1.59, 4.78, 16.1], [0.0, 3.18, 16.1], [0.0, 3.18, 18.35], [-1.59, 1.59, 18.35], [-1.59, 1.59, 20.6], [0.0, 3.18, 20.6], [-0.0, 3.18, 22.82], [1.59, 4.78, 22.82], [1.59, 4.77, 25.06], [-0.01, 3.18, 25.06], [-0.02, 3.18, 27.27], [1.58, 4.74, 27.26], [-4.19, 7.88, 40.78], [-5.34, 5.89, 40.83], [-1.88, 4.51, 40.41], [-1.57, 7.03, 40.21], [-0.33, 1.13, 40.12], [0.4, 5.07, 39.79], [1.05, 2.94, 39.65], [-3.67, 5.95, 39.36], [-3.08, 8.67, 38.78], [-3.05, 3.81, 38.85], [-0.83, 3.07, 38.53], [-1.53, 5.52, 38.16], [1.12, 1.24, 38.0], [1.5, 3.98, 37.73], [-3.2, 6.97, 37.42], [-4.34, 4.81, 37.25], [-2.62, 3.09, 36.77], [-0.51, 4.24, 36.63], [-3.41, 9.01, 36.33], [0.04, 2.18, 36.09], [-1.95, 5.95, 35.83], [-4.38, 6.65, 35.6], [-3.63, 4.43, 35.18], [1.13, 4.36, 35.15], [-1.52, 3.81, 34.63], [1.74, 2.24, 34.61], [-2.4, 7.87, 34.19], [0.08, 0.77, 33.93], [-0.54, 5.95, 33.65], [-3.21, 5.65, 33.48], [-1.63, 2.17, 33.2], [0.47, 3.25, 33.05], [-4.18, 7.87, 32.43], [-5.29, 5.86, 32.41], [-1.86, 4.09, 32.1], [-1.71, 6.81, 31.61], [-0.3, 1.44, 31.56], [0.3, 5.04, 31.35], [1.23, 3.03, 30.9], [-3.62, 5.53, 31.11], [-3.0, 9.01, 30.39], [-2.96, 3.59, 30.15], [-0.72, 3.24, 29.95], [-1.78, 5.28, 29.22], [1.3, 1.59, 29.19], [1.65, 4.37, 29.17], [-3.16, 6.99, 29.72], [-4.47, 4.71, 29.01]], "relaxed_positions_A": [[-1.59, 4.78, 7.2], [0.0, 6.37, 7.17], [-3.18, 3.18, 9.37], [-1.59, 4.78, 9.36], [-1.59, 4.78, 11.59], [-3.18, 3.18, 11.59], [-3.18, 3.18, 13.85], [-1.59, 4.78, 13.85], [-1.59, 4.78, 16.1], [-3.18, 3.18, 16.1], [-3.18, 3.18, 18.35], [-1.59, 4.78, 18.35], [-1.59, 4.78, 20.6], [-3.18, 3.18, 20.6], [-3.18, 3.19, 22.84], [-1.59, 4.78, 22.84], [-1.58, 4.78, 25.08], [-3.17, 3.19, 25.08], [-3.15, 3.19, 27.3], [-1.58, 4.84, 27.3], [-1.59, 7.96, 7.2], [-3.18, 6.37, 7.17], [-3.18, 6.37, 9.37], [-1.59, 7.96, 9.36], [-4.78, 4.78, 11.59], [-3.18, 6.37, 11.59], [-3.18, 6.37, 13.85], [-4.78, 4.78, 13.85], [-1.59, 7.96, 16.1], [-3.18, 6.37, 16.1], [-3.18, 6.37, 18.35], [-4.78, 4.78, 18.35], [-4.78, 4.78, 20.6], [-3.18, 6.37, 20.6], [-3.18, 6.37, 22.83], [-4.77, 4.78, 22.82], [-4.77, 4.79, 25.05], [-3.18, 6.38, 25.04], [-3.19, 6.41, 27.2], [-4.75, 4.81, 27.18], [-4.78, 7.96, 7.2], [-3.18, 9.55, 7.17], [-6.37, 6.37, 9.37], [1.59, 1.59, 9.36], [-4.78, 7.96, 11.59], [0.0, 0.0, 11.59], [-6.37, 6.37, 13.85], [1.59, 1.59, 13.85], [-4.78, 7.96, 16.1], [-6.37, 6.37, 16.1], [-6.37, 6.37, 18.35], [-4.78, 7.96, 18.35], [-4.78, 7.96, 20.6], [-6.37, 6.37, 20.6], [3.18, 3.19, 22.84], [1.58, 1.6, 22.83], [1.57, 1.61, 25.07], [3.17, 3.19, 25.08], [-3.2, 9.54, 27.3], [1.55, 1.59, 27.25], [1.59, 4.78, 7.2], [0.0, 3.18, 7.17], [0.0, 3.18, 9.37], [1.59, 4.78, 9.36], [-1.59, 1.59, 11.59], [0.0, 3.18, 11.59], [0.0, 3.18, 13.85], [-1.59, 1.59, 13.85], [1.59, 4.78, 16.1], [0.0, 3.18, 16.1], [0.0, 3.18, 18.35], [-1.59, 1.59, 18.35], [-1.59, 1.59, 20.6], [0.0, 3.18, 20.6], [-0.0, 3.19, 22.84], [1.59, 4.78, 22.84], [1.59, 4.77, 25.08], [-0.02, 3.19, 25.09], [-0.03, 3.18, 27.32], [1.57, 4.75, 27.31], [-4.17, 7.85, 40.84], [-5.32, 5.87, 40.88], [-1.85, 4.49, 40.47], [-1.55, 7.01, 40.27], [-0.3, 1.1, 40.17], [0.42, 5.05, 39.85], [1.07, 2.92, 39.71], [-3.64, 5.93, 39.42], [-3.06, 8.65, 38.83], [-3.02, 3.79, 38.91], [-0.81, 3.05, 38.59], [-1.5, 5.5, 38.22], [1.14, 1.22, 38.06], [1.52, 3.96, 37.78], [-3.18, 6.95, 37.48], [-4.32, 4.79, 37.31], [-2.59, 3.07, 36.83], [-0.49, 4.22, 36.68], [-3.38, 8.98, 36.39], [0.06, 2.16, 36.15], [-1.92, 5.92, 35.89], [-4.36, 6.63, 35.66], [-3.61, 4.4, 35.24], [1.15, 4.33, 35.21], [-1.5, 3.78, 34.69], [1.76, 2.22, 34.66], [-2.38, 7.85, 34.25], [0.1, 0.75, 33.97], [-0.54, 5.93, 33.71], [-3.19, 5.63, 33.54], [-1.61, 2.15, 33.26], [0.48, 3.23, 33.11], [-4.18, 7.84, 32.47], [-5.26, 5.82, 32.46], [-1.82, 4.05, 32.14], [-1.69, 6.78, 31.63], [-0.3, 1.44, 31.59], [0.31, 5.04, 31.42], [1.23, 3.02, 30.95], [-3.58, 5.48, 31.18], [-3.01, 9.0, 30.46], [-2.96, 3.56, 30.18], [-0.7, 3.25, 29.99], [-1.78, 5.27, 29.27], [1.32, 1.59, 29.23], [1.62, 4.4, 29.25], [-3.17, 6.96, 29.81], [-4.5, 4.7, 29.07]], "largest_force_eV_per_A": 0.015}, "notes_on_the_results": {"warnings": ["The Fermi level has reached r²SCAN's own conduction band, whose carriers hold it back, so the barriers are less sure. The edges are read just behind the relaxed atoms."]}, "run_times": ["structure search with the learned potential PET-MAD and D3 (128 atoms): 273 s on 16 vCPUs (AMD EPYC).", "r²SCAN+rVV10 potentials and edges of a bulk crystal in our DFT code (2 atoms): 3 s on 16 vCPUs (AMD EPYC).", "HSE06 band edges of a bulk crystal in our DFT code (2 atoms): 4 s on 16 vCPUs (AMD EPYC).", "r²SCAN+rVV10 relaxation of a slab in our DFT code, 7 runs (48 to 128 atoms): 54 to 568 s each on 16 vCPUs (Intel Xeon).", "r²SCAN+rVV10 single point of a slab in our DFT code, 7 runs (48 to 128 atoms): 60 to 615 s each on 16 vCPUs (AMD EPYC, Intel Xeon)."]}